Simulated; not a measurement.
{"material": "P6₃/mmc Ta₂GaC(0001) on Fm-3m LiBr(100)", "family": "metals on semiconductors and insulators", "design": {"substrate": "LiBr", "film": "Ta2GaC", "fit": 1}, "method": "One abrupt interface between two stoichiometric slabs in vacuum, at 0 K, with the film strained to the substrate. Indices are on the axes of each space group's standard setting. Each crystal was relaxed beforehand in r²SCAN+rVV10 in VASP. The learned potential PET-MAD ranked its faces and endings, and with D3 chose the arrangement, and but for magnetic metals and some other magnets set the film's thinning and inner displacements and each slab's far face, which DFT holds as they are. r²SCAN+rVV10 in our DFT code (PAW, 480 eV, dipole correction) relaxed up to 6 Å on each side of the interface, and the same atoms of each slab alone, for up to three pairs of endings. The values are those of the pair with the highest work of separation less the cost of its two cuts, which is the potential's less what the bare slabs gain in DFT. Band edges are those of the unstrained bulk crystals in HSE06, plus any spin–orbit shift from r²SCAN in VASP, lined up by the atoms' potentials in each slab's middle, and followed to the interface along any field there.", "check_against_measurements": {"summary": "The barriers were compared with published measurements on 249 pairs, whatever face was measured and with a pair's two barriers related by its measured gap, and were 0.45 eV off for electrons and 0.53 for holes (root mean square), with the largest misses on wide gaps. Their differences between two substrates under one metal beat predicting none, though for electrons only narrowly without the gaps of over 5 eV, but those between two metals on one substrate didn't: they were 0.44 eV off against 0.38, though 70% of those measured at 0.2 eV or more had the right sign. The works were compared with those of 62 pairs, mostly from liquid drops on ceramics or glass and then raised by 28% (the median by which the solid metals' calculated surface energies exceed their liquids' measured surface tensions), and were 0.76 J/m² too high on average, most of all on nitrides, SiC and diamond, and their differences were worse than predicting none (1.04 against 0.54 J/m²). The dipole is unchecked. Where two metals' barriers were calculated to differ by 0.65 eV or more, the measured difference was typically a third of that, so a ranking of metals is the calculation's, and may not hold in real contacts. The 25 electron barriers that were calculated at 0.6 eV or less, with 1.5 eV or more for holes, were 0.5 eV too low on average. About a fifth of the library was added after this comparison: most of its magnets, ordered alloys and semimetals, every crystal of over 24 atoms, and those with Pr, Nd or a noble gas. Eleven electron barriers with those metals, seven of them Cr's, were then 0.77 eV off, or 0.43 without Cr on BN, which was 2.2 eV too low. Three more were stopped unfinished.", "properties": {"electron barrier": {"bar": "missed, with an error in a change of substrate of 0.63 eV, against a bar of 0.40 and 1.31 for predicting no change", "least_change_taken_as_resolved": "0.65 eV"}, "hole barrier": {"bar": "missed, with an error in a change of substrate of 0.80 eV, against a bar of 0.40 and 1.71 for predicting no change", "least_change_taken_as_resolved": "0.8 eV"}}, "failed": {"a barrier's change between two metals on one substrate": "an error of 0.44 eV, against a bar of 0.40 and 0.38 for predicting no change", "work of separation": "an error in a change of 1.04 J/m², against a bar of 0.45 and 0.54 for predicting no change"}}, "known_limit": "Against measurements of liquid metals on crystals with a gap, this method's works of separation did worse than predicting no change. They are those of ideal, clean faces, and can be many times the measured ones, above all on diamond, SiC and nitrides. Our DFT code often warns that a k-mesh, which is shifted off Γ, lacks the crystal's symmetry. For 107 bulk crystals with that warning, the HSE06 gaps were within 0.1 eV of VASP's. Its effect on the slabs is untested.", "warnings": ["Nothing tests how far the two crystals would react in time, or whether this interface could be grown. Other faces, endings or oxygen contents can give very different values."], "substrate": {"formula": "LiBr", "space_group": "Fm-3m", "lattice_lengths_A": [5.442, 5.442, 5.442], "face": "(100)", "cells_in_the_ending": 1, "outer_planes_before_relaxing": "LiBr, LiBr at 2.7 Å", "on_the_relaxed_bare_face": "each element's outermost atom lies at a depth of 0.0 Å for Br and 0.2 Å for Li", "hse06_gap_eV": 6.13, "r2scan_rvv10_gap_without_spin_orbit_coupling_eV": 5.91, "spin_orbit_coupling_included": true, "bare_ionisation_energy_eV": 7.13, "bare_electron_affinity_eV": 0.99}, "film": {"formula": "Ta2GaC", "space_group": "P6_3/mmc", "lattice_lengths_A": [3.097, 3.097, 13.534], "face": "(0001)", "cells_in_the_ending": 1, "outer_planes_before_relaxing": "Ta, C at 1.2 Å, Ta at 2.5 Å", "on_the_relaxed_bare_face": "each element's outermost atom lies at a depth of 0.0 Å for Ta, 1.2 Å for C and 4.6 Å for Ga", "note": "The lattice lengths are the unstrained crystal's, and the bare levels the strained film's.", "bare_work_function_eV": 5.08}, "fit": "9 cells of Ta₂GaC(0001) on 5 of LiBr(100), with [1-100] along [001], in 74.0 Å² and 142 atoms; the film is strained by +1.5% and −2.4% in the plane and +0.5% along its normal", "values": {"electron_barrier_eV": 1.96, "hole_barrier_eV": 4.17, "work_of_separation_J_per_m2": 0.6, "shortest_distance_across_A": 2.78, "interface_dipole_eV": 2.13}, "standard_errors": {}, "definitions": {"electron_barrier_eV": "The substrate's conduction edge less the Fermi level.", "hole_barrier_eV": "The Fermi level less the substrate's valence edge.", "work_of_separation_J_per_m2": "The energy to part the interface into two relaxed slabs, with the film still strained.", "shortest_distance_across_A": "The shortest distance between an atom of the substrate and one of the film.", "interface_dipole_eV": "How far joining raises the film's levels against the substrate's, from where a common vacuum level puts them."}, "search": ["the learned potential PET-MAD, with D3's dispersion, relaxed 32 placings of 2 pairs of endings, and has a work of separation of 0.89 J/m² for this one", "LiBr ends, before relaxing and in one cell of its face, in LiBr, LiBr at 2.7 Å", "Ta₂GaC ends, before relaxing and in one cell of its face, in Ta, C at 1.2 Å, Ta at 2.5 Å"], "other_endings": ["in the same DFT with Ta₂GaC ending in Ga, Ta at 2.1 Å, which ranks 0.31 J/m² behind: electron barrier 3.15 eV, hole barrier 2.98 eV, dipole +0.43 eV and work of separation 0.37 J/m², with a bare work function of 4.57 eV for Ta₂GaC and Ga–Li nearest across (its joined cell's furthest atom, of Ga, moved 0.50 Å)"], "bonding": "shortest distance across 2.78 Å (Ta–Br, the film's atom first); contacts within 1.17 times their covalent radii and 0.7 Å of both atoms' shortest: Ta–Br 12.2 per nm² at 2.78–3.12 Å, Ta–Li 17.6 per nm² at 2.96–3.43 Å", "structure": {"cell_A": [[3.848, 3.848, 0.0], [-11.543, 7.696, 0.0], [0.0, 0.0, 44.8]], "symbols": "Li Br Li Br Li Br Li Br Li Br Li Br Li Br Li Br Li Br Li Br Li Br Li Br Li Br Li Br Li Br Li Br Li Br Li Br Li Br Li Br Li Br Li Br Li Br Li Br Li Br Li Br Li Br Li Br Li Br Li Br Li Br Li Br Li Br Li Br Li Br Ga Ta C Ta Ga Ta C Ta Ga Ta C Ta Ga Ta C Ta Ga Ta C Ta Ga Ta C Ta Ga Ta C Ta Ga Ta C Ta Ga Ta C Ta Ga Ta C Ta Ga Ta C Ta Ga Ta C Ta Ga Ta C Ta Ga Ta C Ta Ga Ta C Ta Ga Ta C Ta Ga Ta C Ta Ga Ta C Ta", "substrate_atoms": 70, "positions_from_the_learned_potential_A": [[-11.54, 7.7, 7.37], [-5.77, 9.62, 7.13], [-5.76, 9.63, 9.85], [-7.69, 11.54, 9.93], [-7.7, 7.7, 12.61], [-5.77, 9.62, 12.61], [-5.77, 9.62, 15.33], [-7.7, 7.7, 15.33], [-7.7, 7.7, 18.05], [-5.77, 9.62, 18.05], [-5.82, 9.64, 20.6], [-7.66, 7.65, 20.86], [-7.78, 8.04, 23.59], [-5.75, 9.6, 23.41], [-3.85, 7.7, 7.37], [-1.92, 5.77, 7.13], [-1.91, 5.78, 9.85], [-3.85, 7.69, 9.93], [-3.85, 3.85, 12.61], [-1.92, 5.77, 12.61], [-1.92, 5.77, 15.33], [-3.85, 3.85, 15.33], [-3.85, 3.85, 18.05], [-1.92, 5.77, 18.05], [-1.96, 5.74, 20.57], [-3.91, 3.78, 20.92], [-3.88, 3.82, 23.68], [-2.12, 5.58, 23.34], [-7.69, 7.7, 7.37], [-5.77, 5.77, 7.13], [-5.76, 5.78, 9.85], [-7.69, 7.69, 9.93], [-3.85, 7.7, 12.61], [-5.77, 5.77, 12.61], [-5.77, 5.77, 15.33], [-3.85, 7.7, 15.33], [-3.85, 7.7, 18.05], [-5.77, 5.77, 18.05], [-5.77, 5.81, 20.53], [-3.82, 7.72, 20.92], [-3.32, 7.81, 23.58], [-5.64, 6.24, 24.06], [0.0, 3.85, 7.37], [-9.62, 9.62, 7.13], [-9.61, 9.63, 9.85], [0.0, 3.84, 9.93], [0.0, 0.0, 12.61], [1.92, 1.92, 12.61], [1.92, 1.92, 15.33], [0.0, 0.0, 15.33], [0.0, 0.0, 18.05], [1.92, 1.92, 18.05], [-9.6, 9.59, 20.6], [-0.04, 0.04, 20.86], [-11.18, 7.6, 23.59], [1.92, 1.93, 23.42], [-3.85, 3.85, 7.37], [-1.92, 1.92, 7.13], [-1.91, 1.93, 9.85], [-3.85, 3.84, 9.93], [-0.0, 3.85, 12.61], [-1.92, 1.92, 12.61], [-1.92, 1.92, 15.33], [-0.0, 3.85, 15.33], [-0.0, 3.85, 18.05], [-1.92, 1.92, 18.05], [-1.9, 1.94, 20.53], [0.03, 3.87, 20.94], [0.1, 4.41, 23.59], [-1.44, 2.06, 24.06], [-4.83, 9.27, 37.67], [-6.54, 9.7, 35.53], [-6.12, 7.98, 34.29], [-4.85, 9.26, 33.03], [-6.58, 9.65, 30.87], [-4.87, 9.28, 28.71], [-6.13, 8.0, 27.46], [-6.52, 9.71, 26.15], [-10.81, 7.56, 37.67], [2.86, 4.14, 35.53], [-8.26, 10.11, 34.29], [-10.83, 7.54, 33.03], [2.82, 4.1, 30.87], [-10.82, 7.54, 28.7], [-8.24, 10.13, 27.41], [2.86, 4.17, 26.26], [-7.82, 8.41, 37.67], [-9.54, 8.84, 35.53], [-9.12, 7.12, 34.29], [-7.84, 8.4, 33.03], [-9.58, 8.8, 30.87], [-7.85, 8.42, 28.69], [-9.11, 7.15, 27.42], [-9.52, 8.86, 26.15], [-1.41, 2.0, 37.67], [-3.12, 2.43, 35.53], [1.14, 4.56, 34.29], [-1.43, 1.99, 33.03], [-3.16, 2.39, 30.87], [-1.43, 1.99, 28.74], [1.14, 4.56, 27.51], [-3.13, 2.41, 26.25], [1.59, 2.86, 37.67], [-0.13, 3.28, 35.53], [0.29, 1.56, 34.29], [1.56, 2.84, 33.03], [-0.17, 3.24, 30.87], [1.58, 2.83, 28.71], [0.31, 1.56, 27.46], [-0.14, 3.3, 26.31], [-3.55, 4.14, 37.67], [-5.26, 4.57, 35.53], [-0.99, 6.69, 34.29], [-3.57, 4.12, 33.03], [-5.3, 4.52, 30.87], [-3.56, 4.13, 28.71], [-1.0, 6.69, 27.46], [-5.28, 4.57, 26.26], [-0.55, 4.99, 37.67], [-2.27, 5.42, 35.53], [-1.85, 3.7, 34.29], [-0.57, 4.98, 33.03], [-2.31, 5.38, 30.87], [-0.59, 4.99, 28.72], [-1.86, 3.72, 27.46], [-2.25, 5.44, 26.14], [-5.68, 6.28, 37.67], [-7.4, 6.7, 35.53], [-6.98, 4.98, 34.29], [-5.7, 6.26, 33.03], [-7.44, 6.66, 30.87], [-5.7, 6.27, 28.74], [-6.98, 4.98, 27.51], [-7.36, 6.7, 26.26], [-2.69, 7.13, 37.67], [-4.4, 7.56, 35.53], [-3.99, 5.84, 34.29], [-2.71, 7.12, 33.03], [-4.45, 7.52, 30.87], [-2.7, 7.1, 28.73], [-3.97, 5.83, 27.46], [-4.39, 7.55, 26.32]], "relaxed_positions_A": [[-11.54, 7.7, 7.37], [-5.77, 9.62, 7.13], [-5.76, 9.63, 9.85], [-7.69, 11.54, 9.93], [-7.7, 7.7, 12.61], [-5.77, 9.62, 12.61], [-5.77, 9.62, 15.33], [-7.7, 7.7, 15.33], [-7.7, 7.7, 18.05], [-5.77, 9.62, 18.05], [-5.84, 9.63, 20.74], [-7.66, 7.63, 20.71], [-7.86, 8.0, 23.69], [-5.79, 9.57, 23.28], [-3.85, 7.7, 7.37], [-1.92, 5.77, 7.13], [-1.91, 5.78, 9.85], [-3.85, 7.69, 9.93], [-3.85, 3.85, 12.61], [-1.92, 5.77, 12.61], [-1.92, 5.77, 15.33], [-3.85, 3.85, 15.33], [-3.85, 3.85, 18.05], [-1.92, 5.77, 18.05], [-1.97, 5.73, 20.72], [-3.9, 3.8, 20.82], [-3.85, 3.85, 23.76], [-2.07, 5.63, 23.32], [-7.69, 7.7, 7.37], [-5.77, 5.77, 7.13], [-5.76, 5.78, 9.85], [-7.69, 7.69, 9.93], [-3.85, 7.7, 12.61], [-5.77, 5.77, 12.61], [-5.77, 5.77, 15.33], [-3.85, 7.7, 15.33], [-3.85, 7.7, 18.05], [-5.77, 5.77, 18.05], [-5.76, 5.82, 20.62], [-3.81, 7.7, 20.82], [-3.4, 7.9, 23.67], [-5.63, 6.24, 24.18], [0.0, 3.85, 7.37], [-9.62, 9.62, 7.13], [-9.61, 9.63, 9.85], [0.0, 3.84, 9.93], [0.0, 0.0, 12.61], [1.92, 1.92, 12.61], [1.92, 1.92, 15.33], [0.0, 0.0, 15.33], [0.0, 0.0, 18.05], [1.92, 1.92, 18.05], [-9.61, 9.55, 20.74], [-0.07, 0.03, 20.71], [-11.23, 7.54, 23.69], [1.88, 1.91, 23.28], [-3.85, 3.85, 7.37], [-1.92, 1.92, 7.13], [-1.91, 1.93, 9.85], [-3.85, 3.84, 9.93], [0.0, 3.85, 12.61], [-1.92, 1.92, 12.61], [-1.92, 1.92, 15.33], [0.0, 3.85, 15.33], [0.0, 3.85, 18.05], [-1.92, 1.92, 18.05], [-1.87, 1.93, 20.62], [-0.0, 3.88, 20.82], [0.19, 4.31, 23.68], [-1.45, 2.06, 24.18], [-4.81, 9.29, 37.8], [-6.52, 9.72, 35.67], [-6.1, 8.0, 34.42], [-4.83, 9.28, 33.16], [-6.56, 9.68, 31.0], [-4.85, 9.28, 28.83], [-6.12, 8.0, 27.59], [-6.5, 9.75, 26.31], [-10.79, 7.58, 37.8], [2.89, 4.16, 35.67], [-8.24, 10.14, 34.42], [-10.81, 7.57, 33.16], [2.84, 4.12, 31.0], [-10.81, 7.56, 28.82], [-8.22, 10.14, 27.55], [2.88, 4.18, 26.39], [-7.8, 8.44, 37.8], [-9.51, 8.86, 35.67], [-9.1, 7.14, 34.42], [-7.82, 8.42, 33.16], [-9.56, 8.82, 31.0], [-7.83, 8.43, 28.82], [-9.09, 7.17, 27.55], [-9.49, 8.9, 26.31], [-1.39, 2.02, 37.8], [-3.1, 2.45, 35.67], [1.17, 4.58, 34.42], [-1.41, 2.01, 33.16], [-3.14, 2.41, 31.0], [-1.42, 1.99, 28.86], [1.15, 4.57, 27.61], [-3.11, 2.44, 26.38], [1.61, 2.88, 37.8], [-0.11, 3.31, 35.67], [0.31, 1.59, 34.42], [1.59, 2.86, 33.16], [-0.15, 3.26, 31.0], [1.59, 2.84, 28.83], [0.31, 1.57, 27.59], [-0.13, 3.29, 26.44], [-3.52, 4.16, 37.8], [-5.24, 4.59, 35.67], [-0.97, 6.72, 34.42], [-3.54, 4.15, 33.16], [-5.28, 4.55, 31.0], [-3.56, 4.13, 28.82], [-0.98, 6.71, 27.58], [-5.25, 4.58, 26.38], [-0.53, 5.02, 37.8], [-2.25, 5.44, 35.67], [-1.83, 3.72, 34.42], [-0.55, 5.0, 33.16], [-2.29, 5.4, 31.0], [-0.57, 4.99, 28.84], [-1.85, 3.73, 27.58], [-2.23, 5.47, 26.32], [-5.66, 6.3, 37.8], [-7.38, 6.73, 35.67], [-6.96, 5.01, 34.42], [-5.68, 6.28, 33.16], [-7.42, 6.68, 31.0], [-5.7, 6.27, 28.86], [-6.97, 4.99, 27.61], [-7.37, 6.72, 26.39], [-2.67, 7.15, 37.8], [-4.38, 7.58, 35.67], [-3.96, 5.86, 34.42], [-2.69, 7.14, 33.16], [-4.43, 7.54, 31.0], [-2.7, 7.12, 28.84], [-3.96, 5.84, 27.59], [-4.4, 7.57, 26.44]], "largest_force_eV_per_A": 0.058}, "run_times": ["structure search with the learned potential PET-MAD and D3 (142 atoms): 180 s on 16 vCPUs (AMD EPYC).", "r²SCAN+rVV10 potentials and edges of a bulk crystal in our DFT code (2 atoms): 5 s on 16 vCPUs (AMD EPYC).", "HSE06 band edges of a bulk crystal in our DFT code (2 atoms): 5 s on 16 vCPUs (AMD EPYC).", "r²SCAN+rVV10 relaxation of a slab in our DFT code, 5 runs (70 to 142 atoms): 31 to 704 s each on 16 vCPUs (AMD EPYC).", "r²SCAN+rVV10 single point of a slab in our DFT code, 2 runs (142 atoms): 123 to 232 s each on 60 vCPUs (AMD EPYC, Intel Xeon).", "r²SCAN+rVV10 single point of a slab in our DFT code, 3 runs (70 to 72 atoms): 110 to 292 s each on 16 vCPUs (AMD EPYC, Intel Xeon)."]}